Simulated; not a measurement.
{"material": "P4₂/nmc HfO₂(001) on P2/c InNbO₄(010)", "family": "junctions of semiconductors and insulators", "design": {"substrate": "InNbO4", "film": "HfO2 P4_2/nmc", "fit": 1}, "method": "One abrupt interface between two stoichiometric slabs in vacuum, at 0 K, with the film strained to the substrate. Indices are on the axes of each space group's standard setting. Each crystal was relaxed beforehand in r²SCAN+rVV10 in VASP. The learned potential PET-MAD ranked its faces and endings, and with D3 chose the arrangement, and but for magnetic metals and some other magnets set the film's thinning and inner displacements and each slab's far face, which DFT holds as they are. r²SCAN+rVV10 in our DFT code (PAW, 480 eV, dipole correction) relaxed up to 6 Å on each side of the interface, and the same atoms of each slab alone, for up to three pairs of endings. The values are those of the pair with the highest work of separation less the cost of its two cuts, which is the potential's less what the bare slabs gain in DFT. Band edges are those of the unstrained bulk crystals in HSE06, plus any spin–orbit shift from r²SCAN in VASP, lined up by the atoms' potentials in each slab's middle, and followed to the interface along any field there.", "check_against_measurements": {"summary": "The valence offsets were compared with published measurements on 103 pairs, whatever face was measured, and the conduction offsets on 40, many of them derived from measured gaps. They were 0.91 and 0.93 eV off (root mean square). Half of the valence offsets were within 0.38 eV, but 19 missed by over 1 eV, and the worst by 3.9 eV. Sorted afterwards, those with a face that is said to be made neutral by a partly filled plane, or with a warning of a field, did no better than predicting no change, and those with a gap of over 6 eV were about 1.2 eV off. The work and the dipole are unchecked. About a fifth of the library was added after this comparison: most of its magnets, ordered alloys and semimetals, every crystal of over 24 atoms, and those with Pr, Nd or a noble gas.", "properties": {"valence offset": {"bar": "missed, with a mean error in a change of 0.92 eV, against a bar of 0.35 and 1.76 for predicting no change", "least_change_taken_as_resolved": "0.95 eV"}, "conduction offset": {"bar": "missed, with a mean error in a change of 0.70 eV, against a bar of 0.35 and 1.42 for predicting no change", "least_change_taken_as_resolved": "0.95 eV"}}}, "warnings": ["Nothing tests how far the two crystals would react in time, or whether this interface could be grown. Other faces, endings or oxygen contents can give very different values."], "substrate": {"formula": "InNbO4", "space_group": "P2/c", "lattice_lengths_A": [4.849, 5.783, 5.146], "face": "(010)", "cells_in_the_ending": 1, "outer_planes_before_relaxing": "O₂, In at 0.4 Å, Nb at 1.2 Å, O₂ at 1.6 Å", "on_the_relaxed_bare_face": "each element's outermost atom lies at a depth of 0.0 Å for O, 0.6 Å for In and 1.1 Å for Nb", "hse06_gap_eV": 4.87, "r2scan_rvv10_gap_without_spin_orbit_coupling_eV": 3.82, "spin_orbit_coupling_included": true, "bare_ionisation_energy_eV": 8.01, "bare_electron_affinity_eV": 3.14}, "film": {"formula": "HfO2", "space_group": "P4_2/nmc", "lattice_lengths_A": [3.564, 3.564, 5.152], "face": "(001)", "cells_in_the_ending": 1, "outer_planes_before_relaxing": "O, Hf at 1.0 Å, O at 2.1 Å, O at 2.6 Å", "on_the_relaxed_bare_face": "each element's outermost atom lies at a depth of 0.0 Å for O and 0.9 Å for Hf", "note": "The lattice lengths are the unstrained crystal's, and the bare levels the strained film's.", "hse06_gap_eV": 6.3, "r2scan_rvv10_gap_without_spin_orbit_coupling_eV": 5.16, "spin_orbit_coupling_included": true, "bare_ionisation_energy_eV": 8.95, "bare_electron_affinity_eV": 2.64}, "fit": "2 cells of HfO₂(001) on 1 of InNbO₄(010), with [1-10] along [100], in 25.0 Å² and 90 atoms; the film is strained by +2.2% and −3.9% in the plane and +0.9% along its normal", "values": {"valence_offset_eV": 0.16, "conduction_offset_eV": 1.59, "work_of_separation_J_per_m2": 2.03, "shortest_distance_across_A": 2.24, "interface_dipole_eV": 1.1, "alignment": "staggered (type II), with the lower conduction edge in InNbO₄ and the higher valence edge in HfO₂"}, "standard_errors": {}, "definitions": {"valence_offset_eV": "The film's valence edge less the substrate's.", "conduction_offset_eV": "The film's conduction edge less the substrate's.", "work_of_separation_J_per_m2": "The energy to part the interface into two relaxed slabs, with the film still strained.", "shortest_distance_across_A": "The shortest distance between an atom of the substrate and one of the film.", "interface_dipole_eV": "How far joining raises the film's levels against the substrate's, from where a common vacuum level puts them."}, "search": ["the learned potential PET-MAD, with D3's dispersion, relaxed 32 placings, and has a work of separation of 1.92 J/m² for this one", "InNbO₄ ends, before relaxing and in one cell of its face, in O₂, In at 0.4 Å, Nb at 1.2 Å, O₂ at 1.6 Å", "HfO₂ ends, before relaxing and in one cell of its face, in O, Hf at 1.0 Å, O at 2.1 Å, O at 2.6 Å"], "other_endings": [], "bonding": "shortest distance across 2.24 Å (Hf–O, the film's atom first); contacts within 1.17 times their covalent radii and 0.7 Å of both atoms' shortest: Hf–O 8.0 per nm² at 2.24 Å, O–In 8.0 per nm² at 2.28 Å", "structure": {"cell_A": [[4.849, 0.0, 0.0], [0.092, 5.145, 0.0], [0.0, 0.0, 56.0]], "symbols": "O O In Nb O O O O Nb In O O O O In Nb O O O O Nb In O O O O In Nb O O O O Nb In O O O O In Nb O O O O Nb In O O O Hf O O Hf O O Hf O O Hf O O Hf O O Hf O O Hf O O Hf O O Hf O O Hf O O Hf O O Hf O O Hf O O Hf O", "substrate_atoms": 48, "positions_from_the_learned_potential_A": [[1.3, 2.28, 7.44], [3.59, 0.3, 7.44], [4.91, 3.87, 8.02], [2.44, 1.29, 8.53], [1.45, 4.9, 9.09], [3.53, 2.83, 9.09], [3.49, 0.29, 10.23], [1.41, 2.29, 10.23], [2.49, 3.86, 10.72], [0.02, 1.29, 11.47], [3.74, 3.07, 11.88], [1.25, 4.65, 11.88], [1.2, 2.07, 13.22], [3.69, 0.51, 13.22], [4.92, 3.86, 13.59], [2.45, 1.29, 14.4], [1.47, 4.83, 14.84], [3.52, 2.89, 14.84], [3.48, 0.31, 16.02], [1.42, 2.26, 16.02], [2.49, 3.86, 16.46], [4.87, 1.29, 17.27], [3.74, 3.08, 17.64], [1.25, 4.64, 17.64], [1.2, 2.07, 19.0], [3.69, 0.51, 19.0], [4.92, 3.86, 19.37], [2.45, 1.29, 20.18], [1.47, 4.83, 20.62], [3.52, 2.89, 20.62], [3.48, 0.31, 21.8], [1.42, 2.26, 21.8], [2.49, 3.86, 22.24], [4.87, 1.29, 23.05], [3.74, 3.08, 23.42], [1.25, 4.64, 23.42], [1.21, 2.06, 24.78], [3.69, 0.51, 24.78], [0.07, 3.86, 25.12], [2.45, 1.29, 25.97], [1.46, 4.83, 26.39], [3.55, 2.89, 26.38], [3.54, 0.31, 27.56], [1.38, 2.25, 27.57], [2.51, 3.86, 27.94], [0.04, 1.28, 28.92], [3.55, 3.01, 29.27], [1.47, 4.69, 29.27], [3.67, 2.58, 48.56], [4.86, 1.3, 47.59], [1.25, 2.58, 46.66], [3.67, 2.58, 45.93], [4.89, 3.88, 44.96], [1.25, 2.61, 43.94], [3.68, 2.61, 43.34], [4.85, 1.31, 42.31], [1.24, 2.6, 41.29], [3.67, 2.6, 40.75], [4.9, 3.89, 39.73], [1.24, 2.6, 38.68], [3.67, 2.6, 38.16], [4.85, 1.31, 37.11], [1.43, 2.38, 36.19], [3.78, 2.72, 35.39], [0.08, 3.85, 34.1], [1.17, 2.23, 33.51], [3.74, 2.96, 32.42], [0.04, 1.28, 31.98], [1.19, 2.24, 30.65], [1.2, 0.01, 48.56], [2.48, 3.87, 47.59], [3.63, 0.01, 46.66], [1.2, 0.01, 45.93], [2.42, 1.31, 44.96], [3.63, 0.04, 43.94], [1.21, 0.04, 43.34], [2.47, 3.89, 42.31], [3.62, 0.03, 41.29], [1.2, 0.03, 40.75], [2.43, 1.31, 39.73], [3.62, 0.03, 38.68], [1.2, 0.03, 38.16], [2.47, 3.89, 37.11], [3.53, 0.15, 36.17], [1.27, 4.93, 35.38], [2.46, 1.27, 34.7], [3.77, 0.33, 33.51], [1.29, 4.74, 32.42], [2.51, 3.85, 31.06], [3.74, 0.32, 30.65]], "relaxed_positions_A": [[1.3, 2.28, 7.44], [3.59, 0.3, 7.44], [4.91, 3.87, 8.02], [2.44, 1.29, 8.53], [1.45, 4.9, 9.09], [3.53, 2.83, 9.09], [3.49, 0.29, 10.23], [1.41, 2.29, 10.23], [2.49, 3.86, 10.72], [0.02, 1.29, 11.47], [3.74, 3.07, 11.88], [1.25, 4.65, 11.88], [1.2, 2.07, 13.22], [3.69, 0.51, 13.22], [4.92, 3.86, 13.59], [2.45, 1.29, 14.4], [1.47, 4.83, 14.84], [3.52, 2.89, 14.84], [3.48, 0.31, 16.02], [1.42, 2.26, 16.02], [2.49, 3.86, 16.46], [4.87, 1.29, 17.27], [3.74, 3.08, 17.64], [1.25, 4.64, 17.64], [1.2, 2.07, 19.0], [3.69, 0.51, 19.0], [4.92, 3.86, 19.37], [2.45, 1.29, 20.18], [1.47, 4.83, 20.62], [3.52, 2.89, 20.62], [3.48, 0.31, 21.8], [1.42, 2.26, 21.8], [2.49, 3.86, 22.24], [4.87, 1.29, 23.05], [3.74, 3.08, 23.42], [1.25, 4.64, 23.42], [1.22, 2.07, 24.78], [3.68, 0.5, 24.78], [0.07, 3.86, 25.14], [2.45, 1.28, 25.97], [1.46, 4.83, 26.4], [3.54, 2.88, 26.39], [3.53, 0.31, 27.57], [1.37, 2.25, 27.57], [2.5, 3.86, 27.95], [0.03, 1.28, 28.94], [3.55, 3.02, 29.28], [1.46, 4.69, 29.28], [3.66, 2.6, 48.57], [4.85, 1.31, 47.6], [1.24, 2.59, 46.67], [3.66, 2.6, 45.93], [4.88, 3.89, 44.97], [1.24, 2.62, 43.95], [3.67, 2.63, 43.35], [4.84, 1.33, 42.32], [1.23, 2.61, 41.3], [3.65, 2.61, 40.76], [4.89, 3.9, 39.74], [1.23, 2.62, 38.69], [3.65, 2.62, 38.17], [4.84, 1.33, 37.12], [1.42, 2.38, 36.19], [3.78, 2.72, 35.4], [0.07, 3.85, 34.11], [1.16, 2.23, 33.52], [3.72, 2.96, 32.43], [0.03, 1.28, 32.0], [1.18, 2.24, 30.66], [1.19, 0.03, 48.57], [2.47, 3.88, 47.6], [3.61, 0.02, 46.67], [1.19, 0.03, 45.93], [2.41, 1.32, 44.97], [3.62, 0.05, 43.95], [1.19, 0.06, 43.35], [2.46, 3.9, 42.32], [3.61, 0.04, 41.3], [1.18, 0.04, 40.76], [2.42, 1.33, 39.74], [3.61, 0.04, 38.69], [1.18, 0.04, 38.17], [2.46, 3.9, 37.12], [3.53, 0.15, 36.17], [1.27, 4.94, 35.38], [2.46, 1.28, 34.71], [3.76, 0.33, 33.52], [1.29, 4.75, 32.43], [2.5, 3.85, 31.07], [3.73, 0.32, 30.66]], "largest_force_eV_per_A": 0.011}, "run_times": ["structure search with the learned potential PET-MAD and D3 (90 atoms): 160 s on 16 vCPUs (AMD EPYC).", "r²SCAN+rVV10 potentials and edges of a bulk crystal in our DFT code, 2 runs (6 to 12 atoms): 4 to 7 s each on 16 vCPUs (AMD EPYC).", "HSE06 band edges of a bulk crystal in our DFT code, 2 runs (6 to 12 atoms): 7 to 10 s each on 16 vCPUs (AMD EPYC).", "r²SCAN+rVV10 relaxation of a slab in our DFT code, 3 runs (42 to 90 atoms): 44 to 245 s each on 16 vCPUs (Intel Xeon).", "r²SCAN+rVV10 single point of a slab in our DFT code, 3 runs (42 to 90 atoms): 48 to 111 s each on 16 vCPUs (Intel Xeon)."]}